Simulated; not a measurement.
{"formula": "La3ScSb5", "space_group": "P6_3/mcm", "property": "orbital make-up of the electronic states", "method": {"name": "r²SCAN+rVV10, with Löwdin's projections of the states", "program": "our DFT code", "known_error": "In our tests on 61 crystals, our DFT code and VASP agreed within 0.05 eV on a centre and 1 point on a share nine times in ten, but another choice of orbitals often changes a share by 10 to 60% of itself, and typically moves a centre by 0.1 eV, or by 0.3 for an early metal's d and 0.7 for a metal's p."}, "notes": ["Our DFT code projects the states on free atoms' orbitals, made orthogonal by Löwdin's method, and our own script averages over energy, so counts and shares are approximate.", "A shell's centre is the mean energy of the middle 80% of its filled states, over all its element's atoms, and its marks are the means around their 10% and 90% points. Its count includes its share of the bonds, so a formally empty shell has one too.", "Energies are from the Fermi level, and states are counted down to −12 eV, or −17 for La 5d, Sc 3d, Sb 5s and Sb 5p. A shell may have gaps between its marks, so its centre is a mean and needn't be a level. Weight in a distant band can pull a mark far out, and the centre too.", "Densities of states are of both spins, and are converged to about 5%, except beside narrow peaks and in dips. Those at the Fermi level are averaged over about 0.1 eV, so beside a steep edge they take in its tail.", "The rest of the states lies in shells that aren't named, such as most elements' outer s, or in no orbital, as between the atoms. Most metals' empty p shells aren't projected on, so their neighbours' counts and shares take in part of that weight.", "The d shells of La and Sc are wide enough to take in part of the neighbours' states, so their weight in the filled states and at the Fermi level can be too high.", "The f shell of La is empty in the free atom, so its count is mixed in from other states, and its weight in the filled states and at the Fermi level depends much on the projection.", "These states are calculated without spin–orbit coupling, which would split Sb 5p."], "structure": {"cell": {"a": 9.616, "c": 6.398}, "sites": [["La", "6g", 0.3818, 0, 0.25], ["Sc", "2b", 0, 0, 0], ["Sb", "4d", "1/3", "2/3", 0], ["Sb", "6g", 0.7432, 0, 0.25]], "relaxed_in": "r²SCAN+rVV10", "starting_structure": "a guess, made by putting other elements into another crystal's structure, and relaxing or resizing it with learned potentials"}, "values": {"filled_shells": {"La 5d": {"electrons_per_atom": 2.1, "centre_eV": null, "lower_mark_eV": null, "upper_mark_eV": -0.7}, "La 4f": {"electrons_per_atom": 0.2, "centre_eV": -1.23, "lower_mark_eV": -4.0, "upper_mark_eV": -0.3}, "Sc 3d": {"electrons_per_atom": 1.9, "centre_eV": -1.86, "lower_mark_eV": null, "upper_mark_eV": -0.6}, "Sb 5s": {"electrons_per_atom": 1.6, "centre_eV": -8.91, "lower_mark_eV": -9.8, "upper_mark_eV": -6.6}, "Sb 5p": {"electrons_per_atom": 3.5, "centre_eV": -2.14, "lower_mark_eV": -3.8, "upper_mark_eV": -0.6}}, "states_at_the_fermi_level_per_eV_per_atom": 0.27, "mean_states_per_eV_per_atom_in_ranges_from_the_fermi_level": {"−1.5 to 0 eV": 0.72, "−0.3 to 0 eV": 0.37, "0 to 0.3 eV": 0.3, "0 to 1.5 eV": 0.42}, "shares_at_the_fermi_level_percent": {"Sb 5p": 65, "La 5d": 14, "La 4f": 8, "Sc 3d": 7, "Sb 5s": 2, "the rest": 4}, "states_at_the_fermi_level_per_eV_per_atom_of_its_element": {"La 5d": 0.11, "La 4f": 0.064, "Sc 3d": 0.17, "Sb 5s": 0.011, "Sb 5p": 0.31}}, "ground_state": {"method": "r²SCAN+rVV10", "program": "our DFT code", "energy_above_hull_meV_per_atom": 0, "magnetic_order": "none"}, "notes_on_the_results": {"notes": ["Part of La 5d lies far down, among the s bands, which pull its lower mark down to −8.1 eV, and can pull its centre too, which comes out at −2.58 eV, so neither is given as a value.", "Part of Sc 3d lies far down, among the s bands, which pull its lower mark down to −5.9 eV, so that isn't given as a value.", "Within 1.5 eV of the Fermi level the density of states, per eV and atom and averaged over about 0.1 eV, is highest (1.26) at −1.00 eV. It stays above half of that from −2.78 to −0.78 eV, which reaches beyond those 1.5 eV. Within 1.5 eV of the Fermi level it is lowest (0.072) at +1.00 eV."]}, "run_times": {"this_property": ["Our DFT code, r²SCAN+rVV10 single point with density of states (18 atoms, 150 k-points, 704-point k-mesh for the density of states): 25 s on 16 vCPUs (AMD EPYC)."]}}